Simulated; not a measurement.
{"material": "I4/mmm WSi₂(101) on I-42d ZnGeP₂(110)", "family": "metals on semiconductors and insulators", "design": {"substrate": "ZnGeP2", "film": "WSi2", "fit": 1}, "method": "One abrupt interface between two stoichiometric slabs in vacuum, at 0 K, with the film strained to the substrate. Indices are on the axes of each space group's standard setting. Each crystal was relaxed beforehand in r²SCAN+rVV10 in VASP. The learned potential PET-MAD ranked its faces and endings, and with D3 chose the arrangement, and but for magnetic metals and some other magnets set the film's thinning and inner displacements and each slab's far face, which DFT holds as they are. r²SCAN+rVV10 in our DFT code (PAW, 480 eV, dipole correction) relaxed up to 6 Å on each side of the interface, and the same atoms of each slab alone, for up to three pairs of endings. The values are those of the pair with the highest work of separation less the cost of its two cuts, which is the potential's less what the bare slabs gain in DFT. Band edges are those of the unstrained bulk crystals in HSE06, plus any spin–orbit shift from r²SCAN in VASP, lined up by the atoms' potentials in each slab's middle, and followed to the interface along any field there.", "check_against_measurements": {"summary": "The barriers were compared with published measurements on 249 pairs, whatever face was measured and with a pair's two barriers related by its measured gap, and were 0.45 eV off for electrons and 0.53 for holes (root mean square), with the largest misses on wide gaps. Their differences between two substrates under one metal beat predicting none, though for electrons only narrowly without the gaps of over 5 eV, but those between two metals on one substrate didn't: they were 0.44 eV off against 0.38, though 70% of those measured at 0.2 eV or more had the right sign. The works were compared with those of 62 pairs, mostly from liquid drops on ceramics or glass and then raised by 28% (the median by which the solid metals' calculated surface energies exceed their liquids' measured surface tensions), and were 0.76 J/m² too high on average, most of all on nitrides, SiC and diamond, and their differences were worse than predicting none (1.04 against 0.54 J/m²). The dipole is unchecked. Where two metals' barriers were calculated to differ by 0.65 eV or more, the measured difference was typically a third of that, so a ranking of metals is the calculation's, and may not hold in real contacts. The 25 electron barriers that were calculated at 0.6 eV or less, with 1.5 eV or more for holes, were 0.5 eV too low on average. About a fifth of the library was added after this comparison: most of its magnets, ordered alloys and semimetals, every crystal of over 24 atoms, and those with Pr, Nd or a noble gas. Eleven electron barriers with those metals, seven of them Cr's, were then 0.77 eV off, or 0.43 without Cr on BN, which was 2.2 eV too low. Three more were stopped unfinished.", "properties": {"electron barrier": {"bar": "missed, with an error in a change of substrate of 0.63 eV, against a bar of 0.40 and 1.31 for predicting no change", "least_change_taken_as_resolved": "0.65 eV"}, "hole barrier": {"bar": "missed, with an error in a change of substrate of 0.80 eV, against a bar of 0.40 and 1.71 for predicting no change", "least_change_taken_as_resolved": "0.8 eV"}}, "failed": {"a barrier's change between two metals on one substrate": "an error of 0.44 eV, against a bar of 0.40 and 0.38 for predicting no change", "work of separation": "an error in a change of 1.04 J/m², against a bar of 0.45 and 0.54 for predicting no change"}}, "known_limit": "Against measurements of liquid metals on crystals with a gap, this method's works of separation did worse than predicting no change. They are those of ideal, clean faces, and can be many times the measured ones, above all on diamond, SiC and nitrides. Our DFT code often warns that a k-mesh, which is shifted off Γ, lacks the crystal's symmetry. For 107 bulk crystals with that warning, the HSE06 gaps were within 0.1 eV of VASP's. Its effect on the slabs is untested.", "warnings": ["Nothing tests how far the two crystals would react in time, or whether this interface could be grown. Other faces, endings or oxygen contents can give very different values."], "substrate": {"formula": "ZnGeP2", "space_group": "I-42d", "lattice_lengths_A": [5.432, 5.432, 10.681], "face": "(110)", "cells_in_the_ending": 1, "outer_planes_before_relaxing": "ZnGeP₂, ZnGeP₂ at 1.9 Å", "on_the_relaxed_bare_face": "each element's outermost atom lies at a depth of 0.0 Å for P, 0.7 Å for Zn and 0.8 Å for Ge", "hse06_gap_eV": 1.87, "r2scan_rvv10_gap_without_spin_orbit_coupling_eV": 1.39, "spin_orbit_coupling_included": true, "bare_ionisation_energy_eV": 5.69, "bare_electron_affinity_eV": 3.83}, "film": {"formula": "WSi2", "space_group": "I4/mmm", "lattice_lengths_A": [3.204, 3.204, 7.795], "face": "(101)", "cells_in_the_ending": 1, "outer_planes_before_relaxing": "Si, W at 1.0 Å, Si at 2.0 Å, Si at 3.0 Å", "on_the_relaxed_bare_face": "each element's outermost atom lies at a depth of 0.0 Å for Si and 0.9 Å for W", "note": "The lattice lengths are the unstrained crystal's, and the bare levels the strained film's.", "bare_work_function_eV": 5.2}, "fit": "6 cells of WSi₂(101) on 2 of ZnGeP₂(110), with [1-3-1] along [1-11], in 82.1 Å² and 168 atoms; the film is strained by +4.2% and −2.8% in the plane and −0.3% along its normal", "values": {"electron_barrier_eV": 0.95, "hole_barrier_eV": 0.91, "work_of_separation_J_per_m2": 1.87, "shortest_distance_across_A": 2.25, "interface_dipole_eV": 0.42}, "standard_errors": {}, "definitions": {"electron_barrier_eV": "The substrate's conduction edge less the Fermi level.", "hole_barrier_eV": "The Fermi level less the substrate's valence edge.", "work_of_separation_J_per_m2": "The energy to part the interface into two relaxed slabs, with the film still strained.", "shortest_distance_across_A": "The shortest distance between an atom of the substrate and one of the film.", "interface_dipole_eV": "How far joining raises the film's levels against the substrate's, from where a common vacuum level puts them."}, "search": ["the learned potential PET-MAD, with D3's dispersion, relaxed 32 placings, and has a work of separation of 2.06 J/m² for this one", "ZnGeP₂ ends, before relaxing and in one cell of its face, in ZnGeP₂, ZnGeP₂ at 1.9 Å", "WSi₂ ends, before relaxing and in one cell of its face, in Si, W at 1.0 Å, Si at 2.0 Å, Si at 3.0 Å"], "other_endings": [], "bonding": "shortest distance across 2.25 Å (Si–P, the film's atom first); contacts within 1.17 times their covalent radii and 0.7 Å of both atoms' shortest: Si–P 6.1 per nm² at 2.25–2.46 Å, Si–Ge 2.4 per nm² at 2.36–2.58 Å, Si–Zn 3.7 per nm² at 2.47–2.69 Å, W–P 3.7 per nm² at 2.52–2.75 Å, W–Zn 1.2 per nm² at 2.65 Å, W–Ge 1.2 per nm² at 2.65 Å", "structure": {"cell_A": [[6.579, 0.0, 0.0], [2.393, 12.474, 0.0], [0.0, 0.0, 48.0]], "symbols": "P Zn Ge P P Zn Ge P P Zn Ge P P Zn Ge P P Zn Ge P P Zn Ge P P Zn Ge P P Zn Ge P P Zn Ge P P Zn Ge P P Zn Ge P P Zn Ge P P Zn Ge P P Zn Ge P P Zn Ge P P Zn Ge P P Zn Ge P P Zn Ge P P Zn Ge P P Zn Ge P P Zn Ge P P Zn Ge P P Zn Ge P P Zn Ge P Si W Si Si W Si Si W Si Si W Si Si W Si Si W Si Si W Si Si W Si Si W Si Si W Si Si W Si Si W Si Si W Si Si W Si Si W Si Si W Si Si W Si Si W Si Si W Si Si W Si Si W Si Si W Si Si W Si Si W Si", "substrate_atoms": 96, "positions_from_the_learned_potential_A": [[3.18, 2.4, 7.11], [5.2, 3.27, 7.82], [3.02, 0.32, 7.84], [5.47, 5.59, 7.35], [2.27, 5.44, 9.34], [2.29, 3.08, 9.25], [6.55, 0.01, 9.34], [6.62, 2.34, 9.4], [5.54, 5.46, 11.27], [5.67, 12.47, 11.3], [5.53, 3.13, 11.3], [3.33, 2.36, 11.28], [6.63, 2.35, 13.19], [0.0, 0.0, 13.21], [2.24, 3.12, 13.21], [2.27, 5.44, 13.23], [3.32, 2.33, 15.11], [5.53, 3.12, 15.13], [3.29, 0.0, 15.13], [5.58, 5.47, 15.15], [2.29, 5.47, 17.03], [2.24, 3.12, 17.05], [0.0, 0.0, 17.05], [6.61, 2.33, 17.07], [5.56, 5.44, 18.95], [3.29, 0.0, 18.97], [5.53, 3.12, 18.97], [3.34, 2.35, 18.99], [6.63, 2.35, 20.88], [0.0, 0.0, 20.89], [2.24, 3.12, 20.89], [2.27, 5.44, 20.91], [3.32, 2.33, 22.8], [5.53, 3.12, 22.81], [3.29, 0.0, 22.81], [5.58, 5.47, 22.83], [2.3, 5.48, 24.74], [2.28, 3.12, 24.75], [8.94, 12.45, 24.73], [6.67, 2.3, 24.66], [5.61, 5.44, 26.58], [7.79, 6.34, 26.64], [5.58, 3.15, 26.49], [3.41, 2.42, 26.69], [6.87, 2.27, 28.17], [2.66, 12.42, 28.69], [2.42, 3.09, 28.69], [2.07, 5.64, 28.77], [7.67, 8.64, 7.11], [3.11, 9.51, 7.82], [7.51, 6.55, 7.84], [3.38, 11.82, 7.35], [6.75, 11.68, 9.34], [6.77, 9.32, 9.25], [4.45, 6.24, 9.34], [4.53, 8.58, 9.4], [3.45, 11.7, 11.27], [7.76, 6.23, 11.3], [3.44, 9.37, 11.3], [7.82, 8.59, 11.28], [4.53, 8.59, 13.19], [4.49, 6.24, 13.21], [6.73, 9.36, 13.21], [6.76, 11.68, 13.23], [7.8, 8.56, 15.11], [3.44, 9.36, 15.13], [1.2, 6.24, 15.13], [3.49, 11.71, 15.15], [6.78, 11.71, 17.03], [6.73, 9.36, 17.05], [4.49, 6.24, 17.05], [4.51, 8.56, 17.07], [3.47, 11.68, 18.95], [1.2, 6.24, 18.97], [3.44, 9.36, 18.97], [7.82, 8.59, 18.99], [4.53, 8.59, 20.88], [4.49, 6.24, 20.89], [6.73, 9.36, 20.89], [6.76, 11.68, 20.91], [7.8, 8.56, 22.8], [3.44, 9.36, 22.81], [1.2, 6.24, 22.81], [3.49, 11.71, 22.83], [6.74, 11.72, 24.74], [6.7, 9.37, 24.69], [4.48, 6.27, 24.71], [4.5, 8.58, 24.8], [3.41, 11.62, 26.64], [3.18, 0.09, 26.62], [3.49, 9.28, 26.8], [7.84, 8.66, 26.59], [4.69, 8.28, 28.83], [4.44, 5.89, 28.49], [6.79, 9.36, 28.54], [5.98, 11.56, 28.82], [2.15, 5.77, 40.89], [3.73, 3.96, 39.99], [1.31, 4.24, 39.08], [1.45, 6.61, 38.11], [3.0, 4.83, 37.07], [7.15, 5.12, 36.11], [2.09, 3.34, 35.14], [2.24, 5.71, 34.15], [3.79, 3.92, 33.16], [1.33, 4.19, 32.18], [5.48, 4.54, 31.32], [3.21, 4.76, 30.51], [6.13, 3.69, 40.89], [1.14, 1.88, 39.99], [5.29, 2.16, 39.08], [5.43, 4.54, 38.11], [6.99, 2.75, 37.07], [4.55, 3.04, 36.11], [6.08, 1.26, 35.14], [6.24, 3.63, 34.17], [1.21, 1.84, 33.15], [5.3, 2.14, 32.23], [2.87, 2.42, 31.2], [6.89, 2.67, 30.37], [3.34, 12.0, 40.89], [4.93, 10.2, 39.99], [2.5, 10.48, 39.08], [0.25, 0.38, 38.11], [4.2, 11.06, 37.07], [8.34, 11.36, 36.11], [3.29, 9.58, 35.14], [3.44, 11.95, 34.17], [5.0, 10.18, 33.15], [2.51, 10.44, 32.2], [6.67, 10.75, 31.29], [4.24, 11.07, 30.31], [3.54, 1.61, 40.89], [7.52, 12.28, 39.99], [2.7, 0.08, 39.08], [2.84, 2.46, 38.11], [4.4, 0.67, 37.07], [1.96, 0.96, 36.11], [5.88, 11.65, 35.15], [3.63, 1.56, 34.16], [7.56, 12.23, 33.17], [2.73, 0.06, 32.17], [0.26, 0.33, 31.3], [4.53, 0.63, 30.31], [7.33, 9.93, 40.89], [2.34, 8.12, 39.99], [6.49, 8.4, 39.08], [6.63, 10.77, 38.11], [8.19, 8.99, 37.07], [5.75, 9.28, 36.11], [7.28, 7.49, 35.15], [7.44, 9.86, 34.17], [2.41, 8.08, 33.16], [6.56, 8.4, 32.19], [4.11, 8.72, 31.19], [1.7, 8.88, 30.36], [4.74, 7.85, 40.89], [6.32, 6.04, 39.99], [3.9, 6.32, 39.08], [4.04, 8.69, 38.11], [5.6, 6.91, 37.07], [3.16, 7.2, 36.11], [4.69, 5.42, 35.14], [4.85, 7.81, 34.15], [6.41, 6.01, 33.17], [3.98, 6.35, 32.22], [1.53, 6.55, 31.23], [5.77, 6.81, 30.41]], "relaxed_positions_A": [[3.18, 2.4, 7.11], [5.2, 3.27, 7.82], [3.02, 0.32, 7.84], [5.47, 5.59, 7.35], [2.27, 5.44, 9.34], [2.29, 3.08, 9.25], [6.55, 0.01, 9.34], [6.62, 2.34, 9.4], [5.54, 5.46, 11.27], [5.67, 12.47, 11.3], [5.53, 3.13, 11.3], [3.33, 2.36, 11.28], [6.63, 2.35, 13.19], [0.0, 0.0, 13.21], [2.24, 3.12, 13.21], [2.27, 5.44, 13.23], [3.32, 2.33, 15.11], [5.53, 3.12, 15.13], [3.29, 0.0, 15.13], [5.58, 5.47, 15.15], [2.29, 5.47, 17.03], [2.24, 3.12, 17.05], [0.0, 0.0, 17.05], [6.61, 2.33, 17.07], [5.56, 5.44, 18.95], [3.29, 0.0, 18.97], [5.53, 3.12, 18.97], [3.34, 2.35, 18.99], [6.63, 2.35, 20.88], [0.0, 0.0, 20.89], [2.24, 3.12, 20.89], [2.27, 5.44, 20.91], [3.32, 2.33, 22.8], [5.53, 3.12, 22.81], [3.29, 0.0, 22.81], [5.58, 5.47, 22.83], [2.31, 5.47, 24.73], [2.3, 3.12, 24.76], [8.96, 12.45, 24.74], [6.68, 2.3, 24.66], [5.61, 5.45, 26.57], [7.8, 6.32, 26.64], [5.61, 3.16, 26.5], [3.45, 2.42, 26.69], [6.93, 2.32, 28.17], [2.7, 12.47, 28.73], [2.48, 3.11, 28.7], [2.1, 5.67, 28.77], [7.67, 8.64, 7.11], [3.11, 9.51, 7.82], [7.51, 6.55, 7.84], [3.38, 11.82, 7.35], [6.75, 11.68, 9.34], [6.77, 9.32, 9.25], [4.45, 6.24, 9.34], [4.53, 8.58, 9.4], [3.45, 11.7, 11.27], [7.76, 6.23, 11.3], [3.44, 9.37, 11.3], [7.82, 8.59, 11.28], [4.53, 8.59, 13.19], [4.49, 6.24, 13.21], [6.73, 9.36, 13.21], [6.76, 11.68, 13.23], [7.8, 8.56, 15.11], [3.44, 9.36, 15.13], [1.2, 6.24, 15.13], [3.49, 11.71, 15.15], [6.78, 11.71, 17.03], [6.73, 9.36, 17.05], [4.49, 6.24, 17.05], [4.51, 8.56, 17.07], [3.47, 11.68, 18.95], [1.2, 6.24, 18.97], [3.44, 9.36, 18.97], [7.82, 8.59, 18.99], [4.53, 8.59, 20.88], [4.49, 6.24, 20.89], [6.73, 9.36, 20.89], [6.76, 11.68, 20.91], [7.8, 8.56, 22.8], [3.44, 9.36, 22.81], [1.2, 6.24, 22.81], [3.49, 11.71, 22.83], [6.75, 11.73, 24.74], [6.72, 9.38, 24.69], [4.49, 6.26, 24.71], [4.52, 8.58, 24.79], [3.42, 11.63, 26.66], [3.21, 0.09, 26.64], [3.5, 9.28, 26.77], [7.85, 8.64, 26.59], [4.69, 8.33, 28.8], [4.46, 5.93, 28.5], [6.84, 9.36, 28.56], [5.99, 11.56, 28.84], [2.1, 5.78, 40.93], [3.68, 3.98, 40.03], [1.26, 4.26, 39.13], [1.4, 6.63, 38.15], [2.95, 4.84, 37.12], [7.1, 5.14, 36.16], [2.04, 3.35, 35.18], [2.2, 5.72, 34.2], [3.75, 3.93, 33.2], [1.3, 4.2, 32.21], [5.47, 4.53, 31.36], [3.16, 4.77, 30.55], [6.08, 3.7, 40.93], [1.09, 1.9, 40.03], [5.24, 2.18, 39.13], [5.39, 4.55, 38.15], [6.94, 2.76, 37.12], [4.51, 3.06, 36.16], [6.03, 1.27, 35.19], [6.19, 3.64, 34.22], [1.17, 1.85, 33.19], [5.27, 2.14, 32.27], [2.86, 2.42, 31.23], [6.88, 2.65, 30.4], [3.29, 12.02, 40.93], [4.88, 10.21, 40.03], [2.45, 10.5, 39.13], [0.2, 0.39, 38.15], [4.15, 11.08, 37.12], [8.29, 11.37, 36.16], [3.24, 9.59, 35.18], [3.4, 11.95, 34.21], [4.95, 10.18, 33.2], [2.48, 10.45, 32.22], [6.64, 10.75, 31.38], [4.23, 11.07, 30.34], [3.49, 1.63, 40.93], [7.47, 12.29, 40.03], [2.65, 0.1, 39.13], [2.79, 2.47, 38.15], [4.35, 0.69, 37.12], [1.91, 0.98, 36.16], [5.83, 11.66, 35.19], [3.59, 1.57, 34.21], [7.53, 12.25, 33.22], [2.68, 0.07, 32.21], [0.23, 0.33, 31.35], [4.5, 0.6, 30.36], [7.28, 9.94, 40.93], [2.29, 8.14, 40.03], [6.44, 8.42, 39.13], [6.58, 10.79, 38.15], [8.14, 9.0, 37.12], [5.7, 9.29, 36.16], [7.23, 7.51, 35.19], [7.39, 9.87, 34.22], [2.37, 8.08, 33.18], [6.52, 8.4, 32.23], [4.08, 8.71, 31.21], [1.66, 8.88, 30.41], [4.69, 7.86, 40.93], [6.27, 6.06, 40.03], [3.85, 6.34, 39.13], [3.99, 8.71, 38.15], [5.55, 6.92, 37.12], [3.11, 7.21, 36.16], [4.64, 5.43, 35.19], [4.79, 7.81, 34.19], [6.36, 6.02, 33.2], [3.93, 6.36, 32.24], [1.49, 6.54, 31.28], [5.72, 6.8, 30.44]], "largest_force_eV_per_A": 0.024}, "run_times": ["structure search with the learned potential PET-MAD and D3 (168 atoms): 317 s on 16 vCPUs (AMD EPYC).", "r²SCAN+rVV10 potentials and edges of a bulk crystal in our DFT code (8 atoms): 5 s on 16 vCPUs (AMD EPYC).", "HSE06 band edges of a bulk crystal in our DFT code (8 atoms): 21 s on 16 vCPUs (AMD EPYC).", "r²SCAN+rVV10 relaxation of a slab in our DFT code, 3 runs (72 to 168 atoms): 54 to 648 s each on 16 vCPUs (AMD EPYC, Intel Xeon).", "r²SCAN+rVV10 single point of a slab in our DFT code (168 atoms): 338 s on 60 vCPUs (Intel Xeon).", "r²SCAN+rVV10 single point of a slab in our DFT code, 2 runs (72 to 96 atoms): 34 to 142 s each on 16 vCPUs (AMD EPYC)."]}